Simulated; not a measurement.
{"material": "Amm2 BaTiO₃(100) on Pmc2₁ InGaN₂(100) [wurtzite (11-20)]", "family": "junctions of semiconductors and insulators", "design": {"substrate": "InGaN2", "film": "BaTiO3 Amm2", "fit": 1}, "method": "One abrupt interface between two stoichiometric slabs in vacuum, at 0 K, with the film strained to the substrate. Indices are on the axes of each space group's standard setting. Each crystal was relaxed beforehand in r²SCAN+rVV10 in VASP. The learned potential PET-MAD ranked its faces and endings, and with D3 chose the arrangement, and but for magnetic metals and some other magnets set the film's thinning and inner displacements and each slab's far face, which DFT holds as they are. r²SCAN+rVV10 in our DFT code (PAW, 480 eV, dipole correction) relaxed up to 6 Å on each side of the interface, and the same atoms of each slab alone, for up to three pairs of endings. The values are those of the pair with the highest work of separation less the cost of its two cuts, which is the potential's less what the bare slabs gain in DFT. Band edges are those of the unstrained bulk crystals in HSE06, plus any spin–orbit shift from r²SCAN in VASP, lined up by the atoms' potentials in each slab's middle, and followed to the interface along any field there.", "check_against_measurements": {"summary": "The valence offsets were compared with published measurements on 103 pairs, whatever face was measured, and the conduction offsets on 40, many of them derived from measured gaps. They were 0.91 and 0.93 eV off (root mean square). Half of the valence offsets were within 0.38 eV, but 19 missed by over 1 eV, and the worst by 3.9 eV. Sorted afterwards, those with a face that is said to be made neutral by a partly filled plane, or with a warning of a field, did no better than predicting no change, and those with a gap of over 6 eV were about 1.2 eV off. The work and the dipole are unchecked. About a fifth of the library was added after this comparison: most of its magnets, ordered alloys and semimetals, every crystal of over 24 atoms, and those with Pr, Nd or a noble gas.", "properties": {"valence offset": {"bar": "missed, with a mean error in a change of 0.92 eV, against a bar of 0.35 and 1.76 for predicting no change", "least_change_taken_as_resolved": "0.95 eV"}, "conduction offset": {"bar": "missed, with a mean error in a change of 0.70 eV, against a bar of 0.35 and 1.42 for predicting no change", "least_change_taken_as_resolved": "0.95 eV"}}}, "warnings": ["Under this face, InGaN₂'s ordered cell has planes with unlike shares of In and Ga, where a random alloy's are alike. So its bare levels and the values belong to this ordering and ending, and needn't be the alloy's.", "InGaN₂ is a small ordered cell, which stands for a crystal whose mixed atoms are usually disordered. Its gap and band edges may differ from a random one's by a few tenths of an eV.", "Nothing tests how far the two crystals would react in time, or whether this interface could be grown. Other faces, endings or oxygen contents can give very different values."], "substrate": {"formula": "InGaN2", "space_group": "Pmc2_1", "lattice_lengths_A": [3.341, 5.848, 5.45], "face": "(100)", "cells_in_the_ending": 1, "outer_planes_before_relaxing": "In₂N₂, Ga₂N₂ at 1.7 Å", "on_the_relaxed_bare_face": "each element's outermost atom lies at a depth of 0.0 Å for N, 0.1 Å for In and 1.6 Å for Ga", "hse06_gap_eV": 1.59, "r2scan_rvv10_gap_without_spin_orbit_coupling_eV": 0.82, "spin_orbit_coupling_included": true, "bare_ionisation_energy_eV": 5.53, "bare_electron_affinity_eV": 3.94}, "film": {"formula": "BaTiO3", "space_group": "Amm2", "lattice_lengths_A": [3.972, 5.668, 5.683], "face": "(100)", "cells_in_the_ending": 1, "outer_planes_before_relaxing": "TiO₂, BaO at 2.0 Å", "on_the_relaxed_bare_face": "each element's outermost atom lies at a depth of 0.0 Å for O, 0.1 Å for Ti and 1.9 Å for Ba", "note": "The lattice lengths are the unstrained crystal's, and the bare levels the strained film's.", "hse06_gap_eV": 3.52, "r2scan_rvv10_gap_without_spin_orbit_coupling_eV": 2.44, "spin_orbit_coupling_included": true, "bare_ionisation_energy_eV": 7.45, "bare_electron_affinity_eV": 3.94}, "fit": "2 cells of BaTiO₃(100) on 1 of InGaN₂(100), with [010] along [001], in 31.9 Å² and 106 atoms; the film is strained by +2.9% and −3.9% in the plane and +0.6% along its normal", "values": {"valence_offset_eV": -1.4, "conduction_offset_eV": 0.52, "work_of_separation_J_per_m2": 2.69, "shortest_distance_across_A": 1.97, "interface_dipole_eV": 0.53, "alignment": "straddling (type I), with the lower conduction edge in InGaN₂ and the higher valence edge in InGaN₂"}, "standard_errors": {}, "definitions": {"valence_offset_eV": "The film's valence edge less the substrate's.", "conduction_offset_eV": "The film's conduction edge less the substrate's.", "work_of_separation_J_per_m2": "The energy to part the interface into two relaxed slabs, with the film still strained.", "shortest_distance_across_A": "The shortest distance between an atom of the substrate and one of the film.", "interface_dipole_eV": "How far joining raises the film's levels against the substrate's, from where a common vacuum level puts them."}, "search": ["the learned potential PET-MAD, with D3's dispersion, relaxed 48 placings of 4 pairs of endings, and has a work of separation of 2.56 J/m² for this one", "InGaN₂ ends, before relaxing and in one cell of its face, in In₂N₂, Ga₂N₂ at 1.7 Å", "BaTiO₃ ends, before relaxing and in one cell of its face, in TiO₂, BaO at 2.0 Å", "InGaN₂'s indices are on its ordered cell's axes, and its (100) is the (11-20) face of its parent wurtzite"], "other_endings": ["in the same DFT with InGaN₂ ending in Ga₂N₂, In₂N₂ at 1.7 Å, which ranks 0.85 J/m² behind: valence offset −0.69 eV, conduction offset +1.24 eV, dipole +0.06 eV and work of separation 1.85 J/m², with a bare ionisation energy of 6.71 eV for InGaN₂ and O–Ga nearest across (its joined cell's furthest atom, of O, moved 0.42 Å)", "in the same DFT with BaTiO₃ ending in BaO, TiO₂ at 2.0 Å, which ranks 1.07 J/m² behind: valence offset −1.78 eV, conduction offset +0.14 eV, dipole −3.45 eV and work of separation 1.61 J/m², with a bare ionisation energy of 3.86 eV for BaTiO₃ and O–In nearest across (its joined cell's furthest atom, of N, moved 0.15 Å)"], "bonding": "shortest distance across 1.97 Å (Ti–N, the film's atom first); contacts within 1.17 times their covalent radii and 0.7 Å of both atoms' shortest: Ti–N 6.3 per nm² at 1.97–1.98 Å, O–In 12.6 per nm² at 2.33–2.34 Å", "structure": {"cell_A": [[5.45, 0.0, 0.0], [0.0, 5.848, 0.0], [0.0, 0.0, 56.0]], "symbols": "Ga Ga N N In In N N Ga Ga N N In In N N Ga Ga N N In In N N Ga Ga N N In In N N Ga Ga N N In In N N Ga Ga N N In In N N Ga Ga N N In In N N Ba O Ti O O Ba O Ti O O Ba O Ti O O Ba O Ti O O Ba O Ti O O Ba O Ti O O Ba O Ti O O Ba O Ti O O Ba O Ti O O Ba O Ti O O", "substrate_atoms": 56, "positions_from_the_learned_potential_A": [[2.82, 3.64, 7.6], [0.09, 2.21, 7.6], [4.62, 3.78, 7.27], [1.89, 2.07, 7.28], [5.43, 4.88, 8.91], [2.7, 0.97, 8.91], [2.15, 4.76, 9.02], [4.87, 1.09, 9.02], [2.74, 3.85, 10.69], [0.01, 2.0, 10.69], [4.68, 3.78, 10.64], [1.96, 2.07, 10.64], [0.0, 4.84, 12.33], [2.73, 1.01, 12.33], [2.17, 4.77, 12.33], [4.9, 1.08, 12.33], [2.73, 3.86, 14.0], [0.01, 1.99, 14.0], [4.68, 3.76, 14.0], [1.95, 2.09, 14.0], [0.0, 4.84, 15.67], [2.73, 1.01, 15.67], [2.17, 4.77, 15.67], [4.9, 1.08, 15.67], [2.73, 3.86, 17.34], [0.01, 1.99, 17.34], [4.68, 3.76, 17.34], [1.95, 2.09, 17.34], [0.0, 4.84, 19.01], [2.73, 1.01, 19.01], [2.17, 4.77, 19.01], [4.9, 1.08, 19.01], [2.73, 3.86, 20.68], [0.01, 1.99, 20.68], [4.68, 3.76, 20.68], [1.95, 2.09, 20.68], [0.0, 4.84, 22.35], [2.73, 1.01, 22.35], [2.17, 4.77, 22.35], [4.9, 1.08, 22.35], [2.73, 3.86, 24.02], [0.01, 1.99, 24.02], [4.68, 3.76, 24.02], [1.95, 2.09, 24.02], [5.44, 4.85, 25.7], [2.71, 1.0, 25.7], [2.16, 4.77, 25.66], [4.88, 1.08, 25.66], [2.71, 3.85, 27.3], [5.43, 2.0, 27.3], [4.65, 3.77, 27.39], [1.92, 2.08, 27.39], [5.38, 4.82, 29.09], [2.66, 1.02, 29.09], [2.1, 4.77, 28.86], [4.83, 1.07, 28.85], [2.37, 1.4, 48.69], [2.36, 4.41, 48.73], [2.37, 4.28, 46.83], [1.01, 2.95, 46.82], [3.72, 2.95, 46.82], [2.37, 1.41, 44.77], [2.36, 4.41, 44.78], [2.38, 4.25, 42.8], [1.02, 2.96, 42.8], [3.7, 2.97, 42.8], [2.37, 1.41, 40.8], [2.36, 4.41, 40.8], [2.38, 4.25, 38.8], [1.02, 2.96, 38.8], [3.7, 2.97, 38.8], [2.37, 1.41, 36.81], [2.36, 4.41, 36.8], [2.37, 4.24, 34.81], [1.03, 2.95, 34.83], [3.73, 2.98, 34.83], [2.39, 1.41, 32.87], [2.33, 4.33, 32.79], [2.48, 4.26, 30.73], [0.63, 3.21, 30.63], [3.35, 2.63, 30.64], [5.09, 4.32, 48.69], [5.09, 1.49, 48.73], [5.09, 1.35, 46.83], [3.74, 0.02, 46.82], [0.99, 0.02, 46.82], [5.09, 4.33, 44.77], [5.09, 1.49, 44.78], [5.1, 1.33, 42.8], [3.74, 0.03, 42.8], [0.97, 0.04, 42.8], [5.09, 4.34, 40.8], [5.09, 1.49, 40.8], [5.1, 1.33, 38.8], [3.74, 0.03, 38.8], [0.97, 0.04, 38.8], [5.09, 4.34, 36.81], [5.09, 1.49, 36.8], [5.1, 1.34, 34.81], [3.74, 0.05, 34.8], [0.98, 0.04, 34.8], [5.12, 4.38, 32.88], [5.06, 1.54, 32.8], [5.21, 1.58, 30.73], [3.93, 5.44, 30.82], [1.21, 0.41, 30.82]], "relaxed_positions_A": [[2.82, 3.64, 7.6], [0.09, 2.21, 7.6], [4.62, 3.78, 7.27], [1.89, 2.07, 7.28], [5.43, 4.88, 8.91], [2.7, 0.97, 8.91], [2.15, 4.76, 9.02], [4.87, 1.09, 9.02], [2.74, 3.85, 10.69], [0.01, 2.0, 10.69], [4.68, 3.78, 10.64], [1.96, 2.07, 10.64], [0.0, 4.84, 12.33], [2.73, 1.01, 12.33], [2.17, 4.77, 12.33], [4.9, 1.08, 12.33], [2.73, 3.86, 14.0], [0.01, 1.99, 14.0], [4.68, 3.76, 14.0], [1.95, 2.09, 14.0], [0.0, 4.84, 15.67], [2.73, 1.01, 15.67], [2.17, 4.77, 15.67], [4.9, 1.08, 15.67], [2.73, 3.86, 17.34], [0.01, 1.99, 17.34], [4.68, 3.76, 17.34], [1.95, 2.09, 17.34], [0.0, 4.84, 19.01], [2.73, 1.01, 19.01], [2.17, 4.77, 19.01], [4.9, 1.08, 19.01], [2.73, 3.86, 20.68], [0.01, 1.99, 20.68], [4.68, 3.76, 20.68], [1.95, 2.09, 20.68], [0.0, 4.84, 22.35], [2.73, 1.01, 22.35], [2.17, 4.77, 22.35], [4.9, 1.08, 22.35], [2.73, 3.86, 24.02], [0.01, 1.99, 24.02], [4.68, 3.76, 24.02], [1.95, 2.09, 24.02], [5.44, 4.84, 25.7], [2.71, 1.01, 25.7], [2.16, 4.77, 25.66], [4.88, 1.08, 25.66], [2.71, 3.85, 27.31], [5.43, 2.0, 27.31], [4.65, 3.77, 27.39], [1.93, 2.08, 27.39], [5.38, 4.81, 29.1], [2.65, 1.04, 29.1], [2.11, 4.78, 28.86], [4.83, 1.06, 28.86], [2.37, 1.4, 48.71], [2.37, 4.42, 48.74], [2.37, 4.28, 46.84], [1.01, 2.95, 46.83], [3.72, 2.95, 46.83], [2.37, 1.41, 44.78], [2.36, 4.41, 44.79], [2.38, 4.26, 42.81], [1.02, 2.96, 42.81], [3.7, 2.97, 42.81], [2.37, 1.41, 40.82], [2.36, 4.41, 40.81], [2.38, 4.26, 38.82], [1.02, 2.96, 38.82], [3.7, 2.97, 38.82], [2.37, 1.41, 36.82], [2.36, 4.41, 36.82], [2.37, 4.25, 34.82], [1.03, 2.95, 34.85], [3.73, 2.99, 34.84], [2.4, 1.42, 32.89], [2.33, 4.33, 32.81], [2.49, 4.27, 30.73], [0.63, 3.21, 30.64], [3.35, 2.64, 30.65], [5.1, 4.32, 48.71], [5.09, 1.49, 48.74], [5.1, 1.36, 46.84], [3.74, 0.02, 46.83], [0.99, 0.03, 46.83], [5.1, 4.33, 44.78], [5.09, 1.49, 44.79], [5.11, 1.33, 42.81], [3.74, 0.03, 42.81], [0.97, 0.05, 42.81], [5.1, 4.34, 40.82], [5.09, 1.49, 40.81], [5.11, 1.33, 38.82], [3.74, 0.03, 38.82], [0.97, 0.05, 38.82], [5.1, 4.34, 36.82], [5.09, 1.49, 36.82], [5.1, 1.34, 34.81], [3.74, 0.05, 34.81], [0.99, 0.04, 34.81], [5.12, 4.37, 32.89], [5.06, 1.54, 32.82], [5.21, 1.57, 30.73], [3.94, 5.43, 30.84], [1.21, 0.41, 30.84]], "largest_force_eV_per_A": 0.006}, "run_times": ["structure search with the learned potential PET-MAD and D3 (106 atoms): 332 s on 16 vCPUs (AMD EPYC).", "r²SCAN+rVV10 potentials and edges of a bulk crystal in our DFT code, 2 runs (5 to 8 atoms): 4 to 17 s each on 16 vCPUs (AMD EPYC, Intel Xeon).", "HSE06 band edges of a bulk crystal in our DFT code, 2 runs (5 to 8 atoms): 19 to 22 s each on 16 vCPUs (AMD EPYC, Intel Xeon).", "r²SCAN+rVV10 relaxation of a slab in our DFT code, 7 runs (50 to 106 atoms): 41 to 403 s each on 16 vCPUs (AMD EPYC, Intel Xeon).", "r²SCAN+rVV10 single point of a slab in our DFT code, 7 runs (50 to 106 atoms): 23 to 149 s each on 16 vCPUs (AMD EPYC, Intel Xeon)."]}